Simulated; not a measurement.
{"formula": "Y2IrSn4", "space_group": "Amm2", "property": "Bader charges", "method": {"name": "r²SCAN, with Bader's analysis of the density", "program": "our DFT code", "known_error": "In our tests on over 100 crystals, our DFT code's and VASP's mean charges of an element differed by 0.01 e in the median, and by about 0.3 e at most, in perchlorates, where our DFT code's match a calculation with all the electrons."}, "notes": ["Sites are numbered by element in the order of the structure's list, and are given only where an element's atoms differ by 0.05 e or more.", "A Bader charge is not an oxidation state: in a salt it's usually smaller, and in an alloy it also counts how the atoms share the space.", "Our own script averages the atoms' charges, and gives any maximum of the density on a bond between two like atoms of a non-metal or metalloid to those atoms.", "Electrons between the atoms, as in an electride, count as an atom's unless the density has a maximum there.", "The values leave out spin–orbit coupling."], "structure": {"cell": {"a": 4.47, "b": 4.467, "c": 17.446}, "sites": [["Y", "2a", 0, 0, 0], ["Y", "2b", 0.5, 0, 0.2153], ["Ir", "2a", 0, 0, 0.7916], ["Sn", "2a", 0, 0, 0.3696], ["Sn", "2a", 0, 0, 0.6459], ["Sn", "2b", 0.5, 0, 0.5381], ["Sn", "2b", 0.5, 0, 0.869]], "relaxed_in": "r²SCAN", "starting_structure": "a guess, made by putting other elements into a known structure and scaling its cell"}, "values": {"mean_charges_e": {"Y": 1.64, "Ir": -1.63, "Sn": -0.41}, "charges_of_unlike_sites_e": {"Y1": 1.55, "Y2": 1.73, "Sn1": -0.09, "Sn2": -0.73, "Sn3": -0.76, "Sn4": -0.08}, "mean_basin_volumes_Å3": {"Y": 17.6, "Ir": 26.4, "Sn": 28.1}}, "ground_state": {"method": "r²SCAN", "program": "our DFT code", "energy_above_hull_meV_per_atom": 103, "magnetic_order": "none"}, "run_times": {"this_property": ["Our DFT code, r²SCAN single point with Bader charges (7 atoms, 540 k-points): 36 s on 4 vCPUs (AMD EPYC)."]}}